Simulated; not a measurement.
{"material": "R-3m Bi(0001) on Fm-3m PbSe(111)", "family": "metals on semiconductors and insulators", "design": {"substrate": "PbSe", "film": "Bi", "fit": 1}, "method": "One abrupt interface between two stoichiometric slabs in vacuum, at 0 K, with the film strained to the substrate. Indices are on the axes of each space group's standard setting. Each crystal was relaxed beforehand in r²SCAN+rVV10 in VASP. The learned potential PET-MAD ranked its faces and endings, and with D3 chose the arrangement, and but for magnetic metals and some other magnets set the film's thinning and inner displacements and each slab's far face, which DFT holds as they are. r²SCAN+rVV10 in our DFT code (PAW, 480 eV, dipole correction) relaxed up to 6 Å on each side of the interface, and the same atoms of each slab alone, for up to three pairs of endings. The values are those of the pair with the highest work of separation less the cost of its two cuts, which is the potential's less what the bare slabs gain in DFT. Band edges are those of the unstrained bulk crystals in HSE06, plus any spin–orbit shift, lined up by the atoms' potentials in each slab's middle, and followed to the interface along any field there. The spin–orbit shifts of PbSe are HSE06's own, on that build. They're how far the whole zone's edges move, against the mean potential, when the coupling is turned on.", "check_against_measurements": {"summary": "The barriers were compared with published measurements on 249 pairs, whatever face was measured and with a pair's two barriers related by its measured gap, and were 0.45 eV off for electrons and 0.53 for holes (root mean square), with the largest misses on wide gaps. Their differences between two substrates under one metal beat predicting none, though for electrons only narrowly without the gaps of over 5 eV, but those between two metals on one substrate didn't: they were 0.44 eV off against 0.38, though 70% of those measured at 0.2 eV or more had the right sign. The works were compared with those of 62 pairs, mostly from liquid drops on ceramics or glass and then raised by 28% (the median by which the solid metals' calculated surface energies exceed their liquids' measured surface tensions), and were 0.76 J/m² too high on average, most of all on nitrides, SiC and diamond, and their differences were worse than predicting none (1.04 against 0.54 J/m²). The dipole is unchecked. Where two metals' barriers were calculated to differ by 0.65 eV or more, the measured difference was typically a third of that, so a ranking of metals is the calculation's, and may not hold in real contacts. The 25 electron barriers that were calculated at 0.6 eV or less, with 1.5 eV or more for holes, were 0.5 eV too low on average. About a fifth of the library was added after this comparison: most of its magnets, ordered alloys and semimetals, every crystal of over 24 atoms, and those with Pr, Nd or a noble gas. Eleven electron barriers with those metals, seven of them Cr's, were then 0.77 eV off, or 0.43 without Cr on BN, which was 2.2 eV too low. Three more were stopped unfinished.", "properties": {"electron barrier": {"bar": "missed, with an error in a change of substrate of 0.63 eV, against a bar of 0.40 and 1.31 for predicting no change", "least_change_taken_as_resolved": "0.65 eV"}, "hole barrier": {"bar": "missed, with an error in a change of substrate of 0.80 eV, against a bar of 0.40 and 1.71 for predicting no change", "least_change_taken_as_resolved": "0.8 eV"}}, "failed": {"a barrier's change between two metals on one substrate": "an error of 0.44 eV, against a bar of 0.40 and 0.38 for predicting no change", "work of separation": "an error in a change of 1.04 J/m², against a bar of 0.45 and 0.54 for predicting no change"}}, "known_limit": "Against measurements of liquid metals on crystals with a gap, this method's works of separation did worse than predicting no change. They are those of ideal, clean faces, and can be many times the measured ones, above all on diamond, SiC and nitrides. Our DFT code often warns that a k-mesh, which is shifted off Γ, lacks the crystal's symmetry. For 107 bulk crystals with that warning, the HSE06 gaps were within 0.1 eV of VASP's. Its effect on the slabs is untested.", "warnings": ["Nothing tests how far the two crystals would react in time, or whether this interface could be grown. Other faces, endings or oxygen contents can give very different values."], "caution": "Some of these results are doubtful; see the notes after them.", "substrate": {"formula": "PbSe", "space_group": "Fm-3m", "lattice_lengths_A": [6.145, 6.145, 6.145], "face": "(111)", "cells_in_the_ending": 2, "outer_planes_before_relaxing": "Pb, Se₂ at 1.8 Å", "on_the_relaxed_bare_face": "each element's outermost atom lies at a depth of 0.0 Å for Pb and 1.3 Å for Se", "hse06_gap_eV": 0.15, "r2scan_rvv10_gap_without_spin_orbit_coupling_eV": 0.57, "spin_orbit_coupling_included": true, "bare_ionisation_energy_eV": 4.08, "bare_electron_affinity_eV": 3.93}, "film": {"formula": "Bi", "space_group": "R-3m", "lattice_lengths_A": [4.524, 4.524, 12.052], "face": "(0001)", "cells_in_the_ending": 1, "outer_planes_before_relaxing": "Bi, Bi at 1.6 Å", "note": "The lattice lengths are the unstrained crystal's, and the bare levels the strained film's.", "bare_work_function_eV": 3.83}, "fit": "2 cells of Bi(0001) on 2 of PbSe(111), with [1-210] along [1-10], in 32.7 Å² and 40 atoms; the film is strained by −4.0% and −4.0% in the plane and +6.5% along its normal", "values": {"electron_barrier_eV": -0.07, "hole_barrier_eV": 0.23, "work_of_separation_J_per_m2": 0.37, "shortest_distance_across_A": 3.52, "interface_dipole_eV": -0.03}, "standard_errors": {"electron_barrier_eV": 0.07, "hole_barrier_eV": 0.07, "interface_dipole_eV": 0.07}, "definitions": {"electron_barrier_eV": "The substrate's conduction edge less the Fermi level.", "hole_barrier_eV": "The Fermi level less the substrate's valence edge.", "work_of_separation_J_per_m2": "The energy to part the interface into two relaxed slabs, with the film still strained.", "shortest_distance_across_A": "The shortest distance between an atom of the substrate and one of the film.", "interface_dipole_eV": "How far joining raises the film's levels against the substrate's, from where a common vacuum level puts them.", "standard_errors": "Rough allowances for tied endings, a field in a slab, charge in r²SCAN's bands or a semimetal's gap on the k-mesh. They aren't statistical, and leave out the method's own error."}, "search": ["the learned potential PET-MAD, with D3's dispersion, relaxed 32 placings, and has a work of separation of 0.40 J/m² for this one", "PbSe(111) is made neutral by a partly filled outer plane, and ends, before relaxing and in 2 cells of its face, in Pb, Se₂ at 1.8 Å", "Bi ends, before relaxing and in one cell of its face, in Bi, Bi at 1.6 Å"], "other_endings": [], "bonding": "shortest distance across 3.52 Å (Bi–Pb, the film's atom first); contacts within 1.17 times their covalent radii and 0.7 Å of both atoms' shortest: none", "structure": {"cell_A": [[-2.173, 3.763, 0.0], [-6.518, -3.763, 0.0], [0.0, 0.0, 50.4]], "symbols": "Pb Se Se Pb Pb Se Se Pb Pb Se Se Pb Pb Se Se Pb Pb Se Se Pb Pb Se Se Pb Pb Se Se Pb Bi Bi Bi Bi Bi Bi Bi Bi Bi Bi Bi Bi", "substrate_atoms": 28, "positions_from_the_learned_potential_A": [[-4.45, 2.45, 6.69], [-4.28, -2.46, 8.18], [-2.26, 1.2, 8.06], [-2.18, 3.75, 10.0], [-4.4, -0.03, 9.86], [-2.12, -1.22, 11.75], [-6.57, -1.28, 11.69], [-4.35, -2.51, 13.5], [-2.17, 1.25, 13.5], [-0.0, -0.0, 15.27], [-4.35, -0.0, 15.27], [-2.17, -1.25, 17.04], [-6.52, -1.25, 17.04], [-4.35, -2.51, 18.82], [-2.17, 1.25, 18.82], [-0.0, -0.0, 20.59], [-4.35, -0.0, 20.59], [-2.17, -1.25, 22.37], [-6.52, -1.25, 22.37], [-4.35, -2.51, 24.14], [-2.17, 1.25, 24.14], [-8.65, 0.02, 25.89], [-4.39, -0.02, 25.85], [-2.11, -1.22, 27.77], [-6.52, -1.26, 27.65], [-6.48, 1.28, 29.47], [-2.2, 1.25, 29.44], [-4.27, 0.04, 30.85], [-2.24, 1.21, 43.71], [-2.24, 3.72, 42.02], [-4.4, 2.45, 39.35], [-2.23, 1.2, 37.66], [-4.44, -0.07, 35.05], [-4.39, 2.48, 33.4], [-6.58, 1.21, 43.71], [-4.41, -0.05, 42.02], [-6.58, -1.31, 39.35], [-6.58, 1.2, 37.66], [-2.18, 3.75, 35.02], [-6.58, -1.3, 33.28]], "relaxed_positions_A": [[-4.45, 2.45, 6.69], [-4.28, -2.46, 8.18], [-2.26, 1.2, 8.06], [-2.18, 3.75, 10.0], [-4.4, -0.03, 9.86], [-2.12, -1.22, 11.75], [-6.57, -1.28, 11.69], [-4.35, -2.51, 13.5], [-2.17, 1.25, 13.5], [0.0, 0.0, 15.27], [-4.35, 0.0, 15.27], [-2.17, -1.25, 17.04], [-6.52, -1.25, 17.04], [-4.35, -2.51, 18.82], [-2.17, 1.25, 18.82], [0.0, 0.0, 20.59], [-4.35, 0.0, 20.59], [-2.17, -1.25, 22.37], [-6.52, -1.25, 22.37], [-4.35, -2.51, 24.14], [-2.17, 1.25, 24.14], [-8.67, 0.01, 25.92], [-4.38, -0.02, 25.9], [-2.1, -1.21, 27.77], [-6.5, -1.25, 27.61], [-6.52, 1.25, 29.49], [-2.17, 1.25, 29.46], [-4.26, 0.05, 30.82], [-2.24, 1.21, 43.7], [-2.24, 3.72, 42.01], [-4.41, 2.46, 39.34], [-2.24, 1.2, 37.64], [-4.48, -0.09, 35.01], [-4.4, 2.47, 33.37], [-6.59, 1.21, 43.7], [-4.42, -0.04, 42.01], [-6.58, -1.31, 39.34], [-6.58, 1.2, 37.65], [-2.17, 3.75, 34.97], [-6.62, -1.32, 33.19]], "largest_force_eV_per_A": 0.028}, "notes_on_the_results": {"warnings": ["PbSe's bare levels, and so the dipole, are those of its partly filled plane, and may be far from a real surface's. So may the line-up, where the crystals hardly bond.", "Spin–orbit coupling may close or invert PbSe's gap, so its edges may be out by a few tenths of an eV.", "A negative barrier's size isn't reliable, since the edges were corrected after the charge had settled, and the k-mesh misses the band's extremum. It means that there is little or no barrier, and that the other is about the gap.", "Bi has few states at its Fermi level, which its faces, strain or doping can therefore move, and it's calculated without spin–orbit coupling. On this k-mesh its slab shows a gap of 0.13 eV, within which that level is unsure, and the standard errors allow half of it.", "The comparison with measurements had no search of the whole zone, and took every spin–orbit shift from r²SCAN, so it doesn't test how the edges of PbSe are found here."]}, "run_times": ["structure search with the learned potential PET-MAD and D3 (40 atoms): 107 s on 16 vCPUs (AMD EPYC).", "r²SCAN+rVV10 potentials and edges of a bulk crystal in our DFT code (2 atoms): 4 s on 16 vCPUs (AMD EPYC).", "HSE06 band edges of a bulk crystal in our DFT code (2 atoms): 6 s on 16 vCPUs (AMD EPYC).", "r²SCAN+rVV10 relaxation of a slab in our DFT code, 3 runs (12 to 40 atoms): 19 to 82 s each on 16 vCPUs (AMD EPYC).", "r²SCAN+rVV10 single point of a slab in our DFT code, 3 runs (12 to 40 atoms): 37 to 185 s each on 16 vCPUs (AMD EPYC, Intel Xeon).", "HSE06 band edges of PbSe, at listed points and over the zone, in our DFT code (2 atoms): 9 s on 16 vCPUs (Intel Xeon).", "HSE06 band edges of PbSe over the zone, without and with spin–orbit coupling, each started from r²SCAN, in our DFT code (2 atoms): 41 s on 16 vCPUs (Intel Xeon)."]}